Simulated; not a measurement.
{"property": "local vibrational modes of a defect", "host": "polar orthorhombic HfO₂", "formula": "HfO2", "defect": "N on a site of O", "symbol": "N_O", "charge": "+1", "space_group_of_the_host": "Pca2_1", "series": ["Local modes of an atom on a site of O in polar orthorhombic HfO₂", "Local modes of N_O in polar orthorhombic HfO₂, by charge", "Local modes of N_O(+1) across hosts"], "method": "Every value is calculated by DFT, and not measured, in the plane-wave PAW program VASP 6.6.1, and is in the meta-GGA r²SCAN unless it's under another method's name. The cell has 96 sites, on the lattice of r²SCAN in our DFT code, with one mean-value k-point, a cutoff of 500 eV and the PAW files Hf_sv_GW, N_GW_new and O_GW_new. Its charge has a uniform background, and its forces no correction for that. Each run began with a rough one in PBEsol, from neutral atoms, whose mismatch in charge can set off a BRMIX warning there. The form and spin that it starts from were the lowest at this charge in HSE06, in a search of many sites, shapes and spins in our DFT code, on an earlier build, in which this charge is stable for some Fermi levels. That leaves out states whose carrier spreads into the host's bands. Such a search misses a lower form in about 4% of cases. r²SCAN relaxed that start, and moved the light atom (N#1) by ±0.02 Å along three axes. The other force constants began as the perfect supercell's in r²SCAN, with guessed springs for new bonds. Those that a local mode needs were then calculated, by further moves along it, until at least 95% of it lay along calculated moves. That analysis is by our own code. To compare methods, the screened hybrid HSE06 and the GGAs PBEsol and RPBE were each set to relax the defect in that cell, and to move it there along the highest of those modes, up to three (only the highest of a degenerate set), allowing for a small change in their shape. All keep that one lattice. Each method's own would change its values. There is no dispersion term, spin–orbit coupling, temperature or zero-point expansion of the lattice.", "lab_check": "For modes of heavier atoms, r²SCAN passed a check against 45 measured lines in semiconductors, with none in an oxide. It found no mode for one. Its harmonic values of the rest were 2.0% off on average and 9% at worst, and its changes between defects in one host were 8% off, with the right sign in 269 of the 270 that were over 3%. HSE06 was about 2% off, and PBEsol and RPBE 3 to 4% too low. Over both H and heavier atoms, 45 isotope shifts were 4.6% off. Most of the measured lines were read in abstracts, reviews and tables, and no mode in a gap of the host's bands was among them.", "known_error": "In 95 defects in oxides, nitrides and other crystals with wide gaps, a cell of about twice this size changed local modes by 0.5% on average and 2.6% at most, but for one that relaxed otherwise. A 2×2×2 k-mesh changed those of about 120 defects by 0.2% on average and 3% at most. Harder PAW files at 950 eV changed 115 defects' modes by 0.5% on average and 7% at most. Moving every atom changed three defects' by at most 0.2%. A mode near a band's edge can count as local in one cell and not in another, and one can be missed if it's weakly localised, above all in a gap, or if it lies mostly on a displaced neighbour. Under 1,000 cm⁻¹ HSE06's values, which come from its forces, are now and then rough. ", "definitions": "A local mode here lies outside the perfect crystal's phonon bands (over 1% above their top, or in a gap and 2.5% clear of them), and has at least 30% of its kinetic energy on the light atoms and their neighbours. The defect's other atoms may have modes of their own, which are given apart, and only where they were calculated and lie over 2% above the bands. The point group is that of the atoms within about 3 Å of the defect, to 0.05 Å. Modes that it makes degenerate are given as one, at their mean, since the cell's shape and its k-points can split them, and can lower the point group too. Wavenumbers are harmonic unless they're called anharmonic, and are for each element's commonest isotope. Whether a mode shows in infrared absorption or Raman scattering isn't calculated. A light atom's force constants and own wavenumbers are with every other atom held, along its three principal axes, and aren't lines of a spectrum. Its quartiles are those of the wavenumbers among which its kinetic energy along that axis is shared once all atoms move. Inside the host's bands these are rough, since they rest mostly on the perfect crystal's force constants, and are no sharp lines. A small v is a vacancy.", "notes": ["In the search this charge was stable over less than 0.15 eV of Fermi levels in HSE06 and not stable in r²SCAN, so it may not occur in equilibrium."], "structure_in_r²SCAN": {"shape": "One N lies 0.36 Å from a 3-fold site of O, with 1 O at 1.55 Å and 4 Hf at 2.14 to 2.95 Å. Of the host's other atoms, these have drawn apart: Hf–O from 2.14 to 3.10 Å.", "point_group": "C1", "atoms_Å": {"N#1": "0.000 0.000 0.000", "O#2": "-1.497 0.403 -0.061", "Hf#3": "1.187 1.601 0.783", "Hf#4": "-1.435 -1.395 0.882", "Hf#5": "0.793 -1.159 -1.778", "Hf#6": "-1.686 1.561 -1.849"}, "largest_force_left_eV/Å": 0.008}, "electrons_in_r²SCAN": {"net_spin_μB": 0, "least_gap_within_one_spin_at_the_k_point_eV": 3.99, "energies_of_other_net_spins_above_it_unrelaxed_eV": {"2 μB": 3.41}}, "top_of_the_host's_phonon_bands_in_r²SCAN": "786 cm⁻¹, from the force constants of a perfect cell of 144 sites. Those lack the long-range field of the longest longitudinal optical waves, which may lie higher, or in a gap. Without that field a gap among the optical bands can also close, and a mode in it then isn't listed.", "local_modes": [{"r²SCAN_wavenumber_cm⁻¹": 799, "degeneracy": 1, "lies": "2% above the host's phonon bands, but so near them that the longest longitudinal optical waves, which the cell lacks, may reach it", "shares_of_its_kinetic_energy": {"N#1": 0.39, "O#2": 0.33}, "moves_for_a_longest_of_1": {"N#1": "0.93 0.36 0.08", "O#2": "-0.50 0.57 -0.40"}, "changes_of_bonds_with_those_moves": {"N#1–O#2": 1.45, "N#1–Hf#3": -0.84, "N#1–Hf#4": 0.84, "N#1–Hf#6": 0.38}, "isotopes_in_r²SCAN": [{"change": "¹⁵N in place of ¹⁴N at N#1", "no_value": "It then mixes with other modes, or no longer counts as local."}, {"change": "¹⁸O in place of ¹⁶O at O#2", "no_value": "It then mixes with other modes, or no longer counts as local."}], "by_method_cm⁻¹": {"r²SCAN": 799, "HSE06": 854, "PBEsol": 804, "RPBE": 783}, "methods'_range_as_%_of_their_mean": 8.7}], "light_atoms_in_r²SCAN": [{"atom": "N#1", "neighbours_Å": {"O#2": 1.552, "Hf#3": 2.141, "Hf#4": 2.187, "Hf#5": 2.266, "Hf#6": 2.949}, "principal_axes": [{"axis": "-0.78 -0.60 -0.17", "force_constant_eV/Å²": 24.3, "own_wavenumber_cm⁻¹": 686, "quartiles_cm⁻¹": [620, 730, 800]}, {"axis": "-0.59 0.63 0.50", "force_constant_eV/Å²": 15.5, "own_wavenumber_cm⁻¹": 549, "quartiles_cm⁻¹": [390, 590, 650]}, {"axis": "0.20 -0.49 0.85", "force_constant_eV/Å²": 9.65, "own_wavenumber_cm⁻¹": 433, "quartiles_cm⁻¹": [350, 440, 490]}]}], "bonds_by_method_Å": {"N#1–O#2": {"r²SCAN": 1.552, "HSE06": 1.511, "PBEsol": 1.526, "RPBE": 1.563}}, "host_crystal": {"primitive_cell_Å": ["0.0000 5.0301 0.0000", "0.0000 0.0000 5.0588", "5.2461 0.0000 0.0000"], "supercell_matrices": {"96 sites": [[0, 0, 2], [1, 2, 0], [-2, 0, 1]]}}, "run_times": ["r²SCAN relaxation, force constants and local modes, in VASP, in the small cell (96 atoms): 4,286 s on 16 vCPUs (Intel Xeon).", "HSE06 relaxation and displacements, in VASP, in the small cell (96 atoms): 5,302 s on 32 vCPUs (AMD EPYC).", "PBEsol relaxation and displacements, in VASP, in the small cell (96 atoms): 1,033 s on 16 vCPUs (Intel Xeon).", "RPBE relaxation and displacements, in VASP, in the small cell (96 atoms): 1,320 s on 16 vCPUs (Intel Xeon).", "r²SCAN single point at another spin, in VASP, in the small cell (96 atoms): 200 s on 32 vCPUs (AMD EPYC)."]}